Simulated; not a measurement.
{"material": "R-3m Y₂C(0001) on Fm-3m ZrO₂(111)", "family": "metals on semiconductors and insulators", "design": {"substrate": "ZrO2 Fm-3m", "film": "Y2C", "fit": 1}, "method": "One abrupt interface between two stoichiometric slabs in vacuum, at 0 K, with the film strained to the substrate. Indices are on the axes of each space group's standard setting. Each crystal was relaxed beforehand in r²SCAN+rVV10 in VASP. The learned potential PET-MAD ranked its faces and endings, and with D3 chose the arrangement, and but for magnetic metals and some other magnets set the film's thinning and inner displacements and each slab's far face, which DFT holds as they are. r²SCAN+rVV10 in our DFT code (PAW, 480 eV, dipole correction) relaxed up to 6 Å on each side of the interface, and the same atoms of each slab alone, for up to three pairs of endings. The values are those of the pair with the highest work of separation less the cost of its two cuts, which is the potential's less what the bare slabs gain in DFT. Band edges are those of the unstrained bulk crystals in HSE06, plus any spin–orbit shift from r²SCAN in VASP, lined up by the atoms' potentials in each slab's middle, and followed to the interface along any field there.", "check_against_measurements": {"summary": "The barriers were compared with published measurements on 249 pairs, whatever face was measured and with a pair's two barriers related by its measured gap, and were 0.45 eV off for electrons and 0.53 for holes (root mean square), with the largest misses on wide gaps. Their differences between two substrates under one metal beat predicting none, though for electrons only narrowly without the gaps of over 5 eV, but those between two metals on one substrate didn't: they were 0.44 eV off against 0.38, though 70% of those measured at 0.2 eV or more had the right sign. The works were compared with those of 62 pairs, mostly from liquid drops on ceramics or glass and then raised by 28% (the median by which the solid metals' calculated surface energies exceed their liquids' measured surface tensions), and were 0.76 J/m² too high on average, most of all on nitrides, SiC and diamond, and their differences were worse than predicting none (1.04 against 0.54 J/m²). The dipole is unchecked. Where two metals' barriers were calculated to differ by 0.65 eV or more, the measured difference was typically a third of that, so a ranking of metals is the calculation's, and may not hold in real contacts. The 25 electron barriers that were calculated at 0.6 eV or less, with 1.5 eV or more for holes, were 0.5 eV too low on average. About a fifth of the library was added after this comparison: most of its magnets, ordered alloys and semimetals, every crystal of over 24 atoms, and those with Pr, Nd or a noble gas. Eleven electron barriers with those metals, seven of them Cr's, were then 0.77 eV off, or 0.43 without Cr on BN, which was 2.2 eV too low. Three more were stopped unfinished.", "properties": {"electron barrier": {"bar": "missed, with an error in a change of substrate of 0.63 eV, against a bar of 0.40 and 1.31 for predicting no change", "least_change_taken_as_resolved": "0.65 eV"}, "hole barrier": {"bar": "missed, with an error in a change of substrate of 0.80 eV, against a bar of 0.40 and 1.71 for predicting no change", "least_change_taken_as_resolved": "0.8 eV"}}, "failed": {"a barrier's change between two metals on one substrate": "an error of 0.44 eV, against a bar of 0.40 and 0.38 for predicting no change", "work of separation": "an error in a change of 1.04 J/m², against a bar of 0.45 and 0.54 for predicting no change"}}, "known_limit": "Against measurements of liquid metals on crystals with a gap, this method's works of separation did worse than predicting no change. They are those of ideal, clean faces, and can be many times the measured ones, above all on diamond, SiC and nitrides. Our DFT code often warns that a k-mesh, which is shifted off Γ, lacks the crystal's symmetry. For 107 bulk crystals with that warning, the HSE06 gaps were within 0.1 eV of VASP's. Its effect on the slabs is untested.", "warnings": ["Nothing tests how far the two crystals would react in time, or whether this interface could be grown. Other faces, endings or oxygen contents can give very different values."], "caution": "Some of these results are doubtful; see the notes after them.", "substrate": {"formula": "ZrO2", "space_group": "Fm-3m", "lattice_lengths_A": [5.081, 5.081, 5.081], "face": "(111)", "cells_in_the_ending": 1, "outer_planes_before_relaxing": "O, Zr at 0.7 Å, O at 1.5 Å, O at 2.9 Å", "on_the_relaxed_bare_face": "each element's outermost atom lies at a depth of 0.0 Å for O and 0.8 Å for Zr", "hse06_gap_eV": 5.0, "r2scan_rvv10_gap_without_spin_orbit_coupling_eV": 3.89, "spin_orbit_coupling_included": true, "bare_ionisation_energy_eV": 7.88, "bare_electron_affinity_eV": 2.89}, "film": {"formula": "Y2C", "space_group": "R-3m", "lattice_lengths_A": [3.61, 3.61, 18.305], "face": "(0001)", "cells_in_the_ending": 1, "outer_planes_before_relaxing": "Y, C at 1.3 Å, Y at 2.7 Å", "on_the_relaxed_bare_face": "each element's outermost atom lies at a depth of 0.0 Å for Y and 1.2 Å for C", "note": "The lattice lengths are the unstrained crystal's, and the bare levels the strained film's.", "bare_work_function_eV": 4.04}, "fit": "1 cell of Y₂C(0001) on 1 of ZrO₂(111), with [11-20] along [10-1], in 11.2 Å² and 27 atoms; the film is strained by −0.5% and −0.5% in the plane and +0.6% along its normal", "values": {"electron_barrier_eV": 0.36, "hole_barrier_eV": 4.63, "work_of_separation_J_per_m2": 1.86, "shortest_distance_across_A": 2.59, "interface_dipole_eV": 0.79}, "standard_errors": {"electron_barrier_eV": 0.2, "hole_barrier_eV": 0.2, "interface_dipole_eV": 0.2}, "definitions": {"electron_barrier_eV": "The substrate's conduction edge less the Fermi level.", "hole_barrier_eV": "The Fermi level less the substrate's valence edge.", "work_of_separation_J_per_m2": "The energy to part the interface into two relaxed slabs, with the film still strained.", "shortest_distance_across_A": "The shortest distance between an atom of the substrate and one of the film.", "interface_dipole_eV": "How far joining raises the film's levels against the substrate's, from where a common vacuum level puts them.", "standard_errors": "Rough allowances for tied endings, a field in a slab, charge in r²SCAN's bands or a semimetal's gap on the k-mesh. They aren't statistical, and leave out the method's own error."}, "search": ["the learned potential PET-MAD, with D3's dispersion, relaxed 32 placings, and has a work of separation of 2.56 J/m² for this one", "ZrO₂ ends, before relaxing and in one cell of its face, in O, Zr at 0.7 Å, O at 1.5 Å, O at 2.9 Å", "Y₂C ends, before relaxing and in one cell of its face, in Y, C at 1.3 Å, Y at 2.7 Å"], "other_endings": [], "bonding": "shortest distance across 2.59 Å (Y–O, the film's atom first); contacts within 1.17 times their covalent radii and 0.7 Å of both atoms' shortest: Y–O 26.8 per nm² at 2.59–2.60 Å", "structure": {"cell_A": [[3.593, 0.0, 0.0], [-1.796, 3.111, 0.0], [0.0, 0.0, 43.2]], "symbols": "O Zr O O Zr O O Zr O O Zr O O Zr O O Zr O O Zr O Y C Y Y C Y", "substrate_atoms": 21, "positions_from_the_learned_potential_A": [[0.0, 2.07, 6.65], [1.79, 3.1, 7.44], [1.8, 1.04, 8.18], [1.8, 3.11, 9.59], [1.79, 1.03, 10.33], [0.0, 2.07, 11.06], [1.8, 1.04, 12.53], [0.0, 2.07, 13.26], [-0.0, 0.0, 14.0], [0.0, 2.07, 15.46], [-0.0, 0.0, 16.2], [1.8, 1.04, 16.93], [-0.0, 0.0, 18.4], [1.8, 1.04, 19.13], [0.0, 2.07, 19.86], [1.8, 1.04, 21.36], [-0.0, 2.08, 22.01], [0.0, 0.0, 22.81], [0.0, 2.08, 24.36], [1.8, 3.11, 24.93], [1.8, 1.04, 26.12], [0.0, 2.06, 36.55], [1.8, 1.03, 35.25], [1.8, 3.1, 33.87], [1.8, 1.03, 30.35], [-1.79, 3.11, 29.05], [0.0, 2.07, 27.67]], "relaxed_positions_A": [[0.0, 2.07, 6.65], [1.79, 3.1, 7.44], [1.8, 1.04, 8.18], [1.8, 3.11, 9.59], [1.79, 1.03, 10.33], [0.0, 2.07, 11.06], [1.8, 1.04, 12.53], [0.0, 2.07, 13.26], [0.0, 0.0, 14.0], [0.0, 2.07, 15.46], [0.0, 0.0, 16.2], [1.8, 1.04, 16.93], [0.0, 0.0, 18.4], [1.8, 1.04, 19.13], [0.0, 2.07, 19.86], [1.8, 1.04, 21.33], [0.0, 2.07, 22.05], [-0.0, 0.0, 22.79], [0.0, 2.07, 24.34], [1.79, 3.11, 24.92], [1.81, 1.03, 26.13], [-0.06, 2.1, 36.39], [1.74, 1.07, 35.09], [1.74, 3.14, 33.7], [1.81, 1.03, 30.36], [-1.79, 3.11, 29.03], [0.01, 2.07, 27.69]], "largest_force_eV_per_A": 0.065}, "notes_on_the_results": {"warnings": ["The Fermi level has reached r²SCAN's own conduction band, whose carriers hold it back, so the barriers are less sure. The edges are read just behind the relaxed atoms."]}, "run_times": ["structure search with the learned potential PET-MAD and D3 (27 atoms): 104 s on 16 vCPUs (AMD EPYC).", "r²SCAN+rVV10 potentials and edges of a bulk crystal in our DFT code (3 atoms): 3 s on 16 vCPUs (AMD EPYC).", "HSE06 band edges of a bulk crystal in our DFT code (3 atoms): 7 s on 16 vCPUs (Intel Xeon).", "r²SCAN+rVV10 relaxation of a slab in our DFT code, 2 runs (6 to 27 atoms): 55 to 580 s each on 16 vCPUs (AMD EPYC).", "r²SCAN+rVV10 single point of a slab in our DFT code, 2 runs (6 to 27 atoms): 20 to 222 s each on 16 vCPUs (AMD EPYC).", "r²SCAN+rVV10 relaxation of a slab in our DFT code (21 atoms): 21 s on 16 vCPUs (AMD EPYC).", "r²SCAN+rVV10 single point of a slab in our DFT code (21 atoms): 24 s on 16 vCPUs (AMD EPYC)."]}